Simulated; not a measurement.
{"reaction": "Ru(cymene) + CH3OH → RuH(cymene)(CH3O)", "what": "Oxidative addition in the gas: the metal inserts into the O–H bond of CH3OH.", "abbreviations": {"cymene": "p-cymene, C10H14"}, "about": "One reaction of two uncharged molecules in the gas. The first is a precursor for atomic layer or chemical vapour deposition, a fragment of one or the product of its earlier exchanges, and the other a co-reactant, etchant, by-product or radical that it may meet. Such reactions run where doses overlap, and are only analogues of those on a surface. The reaction was listed by rule, so the same pair may react faster in another way, and its molecules may never have been made. Each is taken as a monomer, though some, such as BH3 and many of Al's, dimerise. Formulas show which atoms are joined, and no multiple bonds.", "method": {"program": "PySCF 2.15.1, in Gaussian basis sets with density fitting. Elements beyond Kr have scalar-relativistic core potentials, and lighter ones no relativity.", "search": "The learned potential OrbMol-v2 searched each molecule's shapes, conformers and spins. It sought the path from random guesses with the bonds half made, and by drawing the free molecules together, and followed each saddle down on both sides. Isomers of one complex are taken to interconvert freely.", "structures": "The lowest few forms of each molecule and the lowest path's saddles were relaxed in ωB97X-D3(BJ), in def2-TZVP with def2-SVP on C and H. So were that path's intermediates, and the reactants' complex and the deepest one where the potential binds them by over 34 kJ/mol, in one whole spin. That functional also gave the harmonic vibrations (by finite differences), the dipoles, the Mayer bond orders and the Hirshfeld charges, whose free atoms are spherical, spin-restricted Hartree–Fock ones. A structure that is marked as repeated is ωB97X-V's instead, as are its vibrations.", "energies": "Single points on those structures in def2-TZVPD, with no counterpoise correction. ωB97M-V is the main method, and each molecule has the spin that is lowest in it. Open shells are unrestricted, and so is a singlet saddle, pair's complex or molecule with a partly filled d shell, where ωB97X-D3(BJ) finds that lower. Those states were tested for stability only in that functional, from which the others start. The d⁰ molecules of Cr, Ru and Os were tested too, unless a doubt says otherwise, but are taken as open shells only where all four functionals prefer that by 8 kJ/mol or more, since exact exchange favours it. Other singlet molecules are restricted and untested. r²SCAN has no exact exchange, and usually puts barriers too low. Spin–orbit coupling is left out, but for the levels of free O, OH and halogen atoms, which are from separate first-order PBE0 runs in our DFT code.", "thermal_terms": "Ideal gases at 1 bar, of rigid rotors with unscaled harmonic vibrations, each in one conformer. The entropy of modes under about 100 cm⁻¹ is damped by Grimme's formula. All the methods share these terms.", "rates": "Transition-state theory from the free reactants over each saddle, with Eckart's tunnelling. That is in series with their meeting, as hard spheres 5 Å across, and with the products' parting, by detailed balance with such a meeting (or for a single product, with its falling apart at kT/h). They're forward rates, in the limit of high pressure, with any complex in a steady state. An error of 10 kJ/mol changes one eightfold at 300 °C. The shared entropies' error can be tenfold too, and isn't in the spread."}, "known_errors": ["Against measurements on small molecules, ωB97M-V missed three of our five marks. Its reaction enthalpies are off by 7 kJ/mol on average (8%) in 27 cases with no transition metal, which passed, and by 20 (24%) in 14 with one, which missed. Its 16 rates of abstraction are off threefold on average, which passed. Its 12 other rates are off twentyfold, and their changes between like cases by 106%, which missed. The worst are its only two of transition metals: Ti(NMe2)4 with NH3 is ten million times too slow, for no known reason, and Fe(CO)4 with H2, which changes spin, 20,000 times too fast. Its 20 activation energies are off by 7 kJ/mol (42%), which missed. In that order CCSD(T), which lacks that Ti case, is off by 6%, 16%, elevenfold, eightfold and 21%. Four more cases have no calculated rate. Nearly all the rates are of silanes and germanes, and none is of Mo, W, Ru, Rh or Ir, nor of an exchange between centres, a silylation, an addition to an oxo or a transfer of O.", "In 47 random cases with a rate, most of them small, a separate search from other random starts gave one over ten times higher in 1 (2%), by 300,000 times, and over ten times lower in 2.", "DFT refines only the potential's lowest saddle for a stage, unless that fails. "], "molecules": {"Ru(cymene)": {"repeated": "So it was repeated in ωB97X-V, which gave any structure and vibrations here. ", "spin": "triplet", "other_spins_over_it_kJ_mol": {"singlet, as one determinant that mixes spins (⟨S²⟩ is 1.01 in ωB97M-V), so the pure spin's gap can be twice this": {"ωB97M-V": 33.0, "PW6B95-D3(BJ)": 28.9, "PBE0-D3(BJ)": 31.7, "r²SCAN-D4": 36.2}}, "charges_e": ["Ru +0.19"], "dipole_D": 0.45, "symmetry_number": 1}, "CH3OH": {"spin": "singlet", "reacting_bonds": ["O–H 0.96 Å, order 0.98"], "charges_e": ["O -0.26"], "dipole_D": 1.78, "symmetry_number": 1}, "RuH(cymene)(CH3O)": {"spin": "singlet", "reacting_bonds": ["Ru–O 1.91 Å, order 0.78", "Ru–H 1.61 Å, order 0.94"], "charges_e": ["Ru +0.35"], "dipole_D": 3.56, "symmetry_number": 1}}, "the_parted_bond_in_the_product": "O–H 2.52 Å, order 0.00", "reaction_enthalpy_at_298_K_kJ_mol": {"ωB97M-V": -156.4, "PW6B95-D3(BJ)": -156.9, "PBE0-D3(BJ)": -157.6, "r²SCAN-D4": -199.1, "range": "42.7 kJ/mol, 25% of their mean size", "signs": "agree"}, "of_which_zero_point_kJ_mol": 2.3, "reaction_entropy_at_298_K_J_mol_K": -183.4, "ωB97M-V_reaction_free_energy_at_1_bar_kJ_mol": {"100 °C": -87.3, "200 °C": -67.9, "300 °C": -48.6, "400 °C": -29.4}, "paths": [{"whole_spin": "singlet", "tries": 208, "path": "The lowest found. A lower one may exist.", "stages": [{"saddle_between": "the reactants' complex and the product, by descents on the potential, whose saddle is like this one", "imaginary_mode_cm-1": "1115i", "enthalpy_over_the_free_reactants_at_298_K_kJ_mol": {"ωB97M-V": -7.1, "PW6B95-D3(BJ)": -10.2, "PBE0-D3(BJ)": -12.4, "r²SCAN-D4": -42.8, "range": "35.7 kJ/mol, 197% of their mean size", "signs": "agree"}, "of_which_zero_point_kJ_mol": -5.4, "entropy_at_298_K_J_mol_K": -195.9, "parting": ["O–H 1.19 Å, order 0.51"], "forming": ["Ru–O 2.17 Å, order 0.34", "Ru–H 1.74 Å, order 0.47"], "other_bonds_between_the_two": ["Ru–C 2.31 Å, order 0.27", "Ru–H 1.87 Å, order 0.25"], "charge_on_the_first_reactants_atoms_e": 0.09, "structure_Å": "Ru 0.00 0.00 0.00; C -2.20 -2.48 -0.04; H -2.86 -3.04 -0.72; H -2.83 -2.01 0.74; H -1.53 -3.20 0.45; C -1.42 -1.44 -0.80; C -0.19 -1.79 -1.44; H 0.18 -2.82 -1.37; C 0.60 -0.80 -2.04; H 1.57 -1.06 -2.46; C 0.14 0.56 -2.05; C 1.01 1.66 -2.64; H 0.60 2.61 -2.26; C 0.89 1.67 -4.17; H 1.27 0.73 -4.60; H 1.46 2.50 -4.61; H -0.17 1.77 -4.49; C 2.47 1.58 -2.20; H 2.97 0.69 -2.62; H 3.03 2.46 -2.54; H 2.55 1.52 -1.10; C -1.17 0.88 -1.58; H -1.53 1.91 -1.65; C -1.95 -0.12 -0.95; H -2.92 0.13 -0.52; C 1.16 -0.14 1.99; H 1.82 -1.00 1.81; H 0.00 -0.39 1.82; H 1.10 0.08 3.07; O 1.52 0.96 1.21; H 0.44 1.38 0.97"}]}, {"whole_spin": "triplet", "tries": 208, "path": "The lowest found. A lower one may exist.", "stages": [{"saddle_between": "the reactants' complex and the product, by descents on the potential, whose saddle is like this one", "imaginary_mode_cm-1": "1304i", "enthalpy_over_the_free_reactants_at_298_K_kJ_mol": {"ωB97M-V": 30.6, "PW6B95-D3(BJ)": 27.0, "PBE0-D3(BJ)": 19.2, "r²SCAN-D4": -19.3, "range": "49.9 kJ/mol, 208% of their mean size", "signs": "differ"}, "of_which_zero_point_kJ_mol": -8.7, "entropy_at_298_K_J_mol_K": -158.1, "parting": ["O–H 1.39 Å, order 0.36"], "forming": ["Ru–O 2.06 Å, order 0.47", "Ru–H 1.66 Å, order 0.60"], "charge_on_the_first_reactants_atoms_e": 0.16, "spin_on_them": 1.63, "structure_Å": "Ru 0.00 0.00 0.00; C 0.08 1.46 -3.13; H -1.00 1.70 -3.16; H 0.62 2.35 -2.78; H 0.40 1.26 -4.16; C 0.34 0.27 -2.25; C -0.65 -0.70 -2.01; H -1.64 -0.60 -2.47; C -0.39 -1.80 -1.14; H -1.18 -2.54 -0.95; C 0.89 -1.98 -0.54; C 1.15 -3.21 0.30; H 0.17 -3.51 0.72; C 2.09 -2.97 1.48; H 2.14 -3.87 2.12; H 3.12 -2.75 1.14; H 1.75 -2.13 2.10; C 1.65 -4.35 -0.60; H 0.95 -4.55 -1.42; H 1.78 -5.28 -0.02; H 2.63 -4.09 -1.04; C 1.90 -1.01 -0.80; H 2.88 -1.10 -0.33; C 1.60 0.13 -1.59; H 2.37 0.90 -1.73; C 1.39 1.15 2.44; H 2.09 1.74 1.82; H 1.24 1.66 3.41; H 1.86 0.17 2.63; O 0.14 1.01 1.79; H -0.09 -0.35 1.62"}], "lowest_complexes_found": [{"what": "the reactants' complex", "enthalpy_over_the_free_reactants_at_298_K_kJ_mol": {"ωB97M-V": -60.4, "PW6B95-D3(BJ)": -55.5, "PBE0-D3(BJ)": -58.2, "r²SCAN-D4": -73.9, "range": "18.4 kJ/mol, 30% of their mean size", "signs": "agree"}, "entropy_at_298_K_J_mol_K": -157.7, "parting": ["O–H 0.96 Å, order 0.96"], "forming": ["Ru–O 2.26 Å, order 0.19", "Ru–H 2.77 Å, order 0.00"], "charge_on_the_first_reactants_atoms_e": -0.15, "spin_on_them": 1.95}]}], "rates": {"whole_spin": "singlet", "°C": [100, 200, 300, 400], "log10_rate_constant_cm3_per_molecule_and_s": {"ωB97M-V": [-15.7, -15.8, -15.8, -15.8], "PW6B95-D3(BJ)": [-15.3, -15.4, -15.5, -15.5], "PBE0-D3(BJ)": [-15.0, -15.2, -15.3, -15.3], "r²SCAN-D4": [-10.7, -11.8, -12.5, -13.0], "range": [5.0, 4.0, 3.3, 2.8]}, "ωB97M-V_log10_chance_per_collision": [-6.3, -6.4, -6.5, -6.5], "ωB97M-V_limited_at_300_°C_by": "a saddle", "ωB97M-V_tunnelling_factor_at_the_highest_saddle": [1.0, 1.0, 1.0, 1.0]}, "doubts": ["A single product has to lose its energy in collisions, so at a reactor's low pressure the rate can be far lower, or the product may fall apart in another way.", "Some of these results are doubtful; see the notes after them."], "notes_on_the_results": {"doubts": ["The rate is the singlet path's, which the reactants in their lowest spins can reach only by a change of spin. That crossing wasn't calculated, and can make it far slower.", "The triplet path, which the reactants enter with no crossing, gives a log10 rate constant of -17.2 at 300 °C in ωB97M-V, which is what would remain if they never crossed on the way in."]}, "run_times": ["search over shapes, conformers and spins, with the learned potential OrbMol-v2, 2 runs (25 to 31 atoms): 196 to 222 s each on 16 vCPUs (AMD EPYC).", "ωB97X-D3(BJ) relaxations and vibrations, and single points in four functionals, in PySCF, 2 runs (25 to 31 atoms): 4,987 to 7,295 s each on 16 vCPUs (AMD EPYC, Intel Xeon).", "search over shapes, conformers and spins, with the learned potential OrbMol-v2 (6 atoms): 12 s on 4 vCPUs (AMD EPYC).", "ωB97X-D3(BJ) relaxations and vibrations, and single points in four functionals, in PySCF (6 atoms): 31 s on 4 vCPUs (AMD EPYC).", "search for a reaction's path, with the learned potential OrbMol-v2, 4 runs (31 atoms): 920 to 1,218 s each on 16 vCPUs (AMD EPYC, Intel Xeon).", "ωB97X-D3(BJ) saddle search and vibrations, and single points in four functionals, in PySCF, 2 runs (31 atoms): 2,777 to 6,839 s each on 16 vCPUs (AMD EPYC).", "ωB97X-D3(BJ) relaxation of a complex, its vibrations, and single points in four functionals, in PySCF (31 atoms): 4,134 s on 16 vCPUs (AMD EPYC).", "ωB97X-V relaxations and vibrations, and single points in four functionals, in PySCF (25 atoms): 3,333 s on 32 vCPUs (Intel Xeon)."]}